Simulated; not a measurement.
{"formula": "GdCl2F", "space_group": "C2/c", "property": "effective masses", "method": {"name": "r²SCAN without spin–orbit coupling or phonons, as the bare bands' conductivity masses, averaged over each edge's carriers at 300 K", "program": "The DFT code and BoltzTraP2 26.3.1"}, "notes": ["A carrier's mass is the harmonic mean over directions.", "The distance to the next band is the least at one k-point, among the states within 0.1 eV of the edge.", "The masses are averaged over magnetic domains.", "Spin–orbit coupling on its heavy atoms can change the masses markedly.", "The moments are held in their order, which a real crystal may have lost at 300 K. Another order, even of nearly the same energy, can halve or double a heavy mass.", "Values are capped at 50 mₑ. A heavier mass is only rough, and the interpolation's noise can make it far too light.", "The remaining notes are on the crystal's structure and ground state.", "The gap of a halide in r²SCAN is typically 25 to 35% too narrow, by our tests.", "r²SCAN can choose the wrong magnetic order, or give one to a crystal that really has none."], "caution": "Some of these results are doubtful; see the notes after them.", "values": {"electron_mass_mₑ": "over 50", "electron_masses_by_direction_mₑ": {"along a": "over 50", "along b": "over 50", "normal to the ab plane": "over 50"}, "electron_density_of_states_mass_mₑ": 39, "effective_density_of_conduction_states_at_300_K_per_cm3": 6.2e+21, "distance_to_the_next_conduction_band_of_its_spin_eV": 0.0, "hole_mass_mₑ": 2.5, "hole_masses_by_direction_mₑ": {"at 2° from c": 0.91, "along b": 17, "at 2° from the normal to the bc plane": 17}, "hole_density_of_states_mass_mₑ": 6.6, "effective_density_of_valence_states_at_300_K_per_cm3": 4.3e+20, "distance_to_the_next_valence_band_of_its_spin_eV": 0.0}, "structure": {"cell": {"a": 8.954, "b": 5.867, "c": 6.897, "beta": 109.81}, "sites": [["Gd", "4e", 0, 0.2333, 0.25], ["Cl", "8f", 0.1898, 0.4728, 0.6062], ["F", "4a", 0, 0, 0]], "relaxed_in": "r²SCAN", "starting_structure": "a guess, made by putting other elements into another crystal's structure, and relaxing or resizing it with learned potentials"}, "ground_state": {"method": "r²SCAN", "program": "dft", "energy_above_hull_meV_per_atom": 0, "magnetic_order": "antiferromagnetic", "kind_of_order_is_decided_in_this_method": false}, "notes_on_the_results": {"notes": ["Electrons: 100 mₑ along a, 220 along b and 270 normal to the ab plane, with a harmonic mean of 170. Their density-of-states mass, with all bands and valleys, is 39.4 mₑ. At the edge's own wavevector, the next band of its spin lies 0.03 eV higher. Among the states within 0.1 eV of the edge, that vertical distance falls to zero.", "HSE06 puts a band edge in another valley, so the masses may differ from these.", "The conduction bottom is probably gadolinium's empty 4f level, as it chiefly was in 161 of the 162 similar crystals with such heavy electrons whose edges we analysed. The electrons' masses then depend strongly on where that level falls, and in one repeat a second code's was nearly three times as heavy.", "The magnetic cell is twice as large as the crystal's primitive cell. That folds the bands, so the next band can be the same one, brought from another wavevector.", "A check of the slopes at some points suggests that the interpolation makes the electrons about 9% too heavy.", "The remaining notes are on the crystal's structure and ground state.", "The magnetic order is undecided, since the lowest states are too close to rank with confidence.", "The gap depends on the order: in r²SCAN and on the same k-points, another state, with a net moment of 7.0 μB per formula unit, has a gap that is 0.06 eV narrower."], "on_the_method": {"known_error": "We have no test on magnets or on bands as narrow as its electrons', whose masses depend strongly on the functional, and whose real carriers often hop as small polarons."}}, "run_times": {"this_property": ["r²SCAN single point with band energies, 6 runs (16 atoms, 120 k-points, spin-polarised): from 34 s (bands at 2 k-points) to 79 s (bands at 272 k-points) on 16 vCPUs (Intel Xeon), summing to 6.2 min.", "BoltzTraP2, band interpolation and Boltzmann transport (16 atoms, 40 bands, 602 irreducible k-points): 15 s on 4 vCPUs (Intel Xeon).", "Together these used 99 vCPU-minutes."]}}